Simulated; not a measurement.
{"formula": "YPa2O6", "space_group": "Immm", "property": "band gap", "method": {"name": "HSE06, without phonons or spin–orbit coupling", "program": "dft", "known_error": "In our tests HSE06 and r²SCAN disagreed on which magnets are half-metals, as on Co₂MnSi and Co₂FeSi, and we have no test of one spin's gap against measurement."}, "notes": ["HSE06 exaggerates a metal's splitting of the spins, and can make a half-metal of one that really has no such gap, or no moments.", "The calculation keeps the crystal's symmetry, so it could miss a gap that needs orbitals or charges to order, or atoms to pair.", "The remaining notes are on the crystal's structure and ground state.", "Few compounds of Pa have been made, so a missing competing phase is likelier than usual.", "A partly filled 5f shell has several states in r²SCAN, and a calculation can end in one that is up to 0.1 eV per atom above the lowest, with another gap and another ranking of the magnetic orders.", "r²SCAN can give a metal moments that are too large, or that the real one lacks, and can choose the wrong order."], "caution": "The crystal's structure or ground state is in some doubt; see the notes after the results.", "values": {"band_gap_eV": 0.0, "gap_of_one_spin_eV": 5.27, "sizes_of_the_largest_moments_within_atomic_spheres_μB": {"Pa": 0.41}}, "structure": {"cell": {"a": 3.847, "b": 5.406, "c": 11.389}, "sites": [["Y", "2a", 0, 0, 0], ["Pa", "4i", 0, 0, 0.3354], ["O", "4h", 0, 0.244, 0.5], ["O", "8l", 0, 0.2527, 0.1696]], "relaxed_in": "r²SCAN", "starting_structure": "a guess, made by putting other elements into another crystal's structure, and relaxing or resizing it with learned potentials"}, "ground_state": {"method": "r²SCAN", "program": "dft", "energy_above_hull_meV_per_atom": 0, "band_gap_eV": 0.0, "band_gap_with_spin_orbit_eV": 0.0, "magnetic_order": "ferromagnetic"}, "notes_on_the_results": {"notes": ["It is a half-metal in HSE06: the minority spin has a gap of 5.27 eV, with the Fermi level about 4.5 eV above the gap's lower edge.", "In r²SCAN it is a half-metal too.", "The remaining notes are on the crystal's structure and ground state.", "The ground state's moments on protactinium are the spins alone, without the orbital moments that spin–orbit coupling brings. The real moments on protactinium, and their order, may be quite different, or they may vanish.", "r²SCAN puts the filled 5f levels of protactinium too high and the empty ones too low, which can close a gap, and then makes its magnetic order unreliable. Such salts are usually insulators, so the real crystal may well have a gap.", "Spin–orbit coupling takes the ground state's density of states at the Fermi level from 0.34 to 0.63 per eV per atom. So large a change may come from a sharp peak, and is then unreliable.", "Spin–orbit coupling takes the ground state's largest spin moment from 0.39 to 0.27 μB."]}, "run_times": {"this_property": ["HSE06 single point with band energies, 2 runs (9 atoms, 135 k-points, bands at 11 k-points, spin-polarised): 5.0 to 6.3 min each on 16 vCPUs.", "PBEsol+U single point, 4 runs (9 atoms, 32 k-points, spin-polarised): 7 to 35 s each on 4 vCPUs (Intel Xeon), summing to 71 s.", "PBEsol+U search for the lowest filling of the orbitals (9 atoms, 32 k-points, spin-polarised, light settings): 70 s on 4 vCPUs (Intel Xeon).", "Together these used 3.2 vCPU-hours."]}}